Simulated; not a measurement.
{"formula": "LaNb6Sn5", "space_group": "R-3m", "property": "Bader charges", "method": {"name": "r²SCAN, with Bader's analysis of the density", "program": "our DFT code", "known_error": "In our tests on over 100 crystals, our DFT code's and VASP's mean charges of an element differed by 0.01 e in the median, and by about 0.3 e at most, in perchlorates, where our DFT code's match a calculation with all the electrons."}, "notes": ["Sites are numbered by element in the order of the structure's list, and are given only where an element's atoms differ by 0.05 e or more.", "A Bader charge is not an oxidation state: in a salt it's usually smaller, and in an alloy it also counts how the atoms share the space.", "Our own script averages the atoms' charges, and gives any maximum of the density on a bond between two like atoms of a non-metal or metalloid to those atoms.", "Electrons between the atoms, as in an electride, count as an atom's unless the density has a maximum there.", "The values leave out spin–orbit coupling."], "values": {"mean_charges_e": {"La": 1.36, "Nb": 0.46, "Sn": -0.82}, "charges_of_unlike_sites_e": {"Sn1": -0.63, "Sn2": -1.09, "Sn3": -0.96, "Sn4": -0.52, "Sn5": -0.92}, "mean_basin_volumes_Å3": {"La": 21.9, "Nb": 18.0, "Sn": 25.5}}, "structure": {"cell": {"a": 5.846, "c": 52.092}, "sites": [["La", "6c", 0, 0, 0.0902], ["Nb", "18h", 0.16, 0.84, 0.4733], ["Nb", "18h", 0.1665, 0.8335, 0.2871], ["Sn", "6c", 0, 0, 0.029], ["Sn", "6c", 0, 0, 0.1492], ["Sn", "6c", 0, 0, 0.2404], ["Sn", "6c", 0, 0, 0.3333], ["Sn", "6c", 0, 0, 0.4256]], "relaxed_in": "r²SCAN", "starting_structure": "a guess, made by putting other elements into another crystal's structure, and relaxing or resizing it with learned potentials"}, "ground_state": {"method": "r²SCAN", "program": "our DFT code", "energy_above_hull_meV_per_atom": 0, "magnetic_order": "none"}, "run_times": {"this_property": ["Our DFT code, r²SCAN single point with Bader charges (24 atoms, 196 k-points): 28 s on 16 vCPUs (Intel Xeon)."]}}